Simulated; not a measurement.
{"formula": "Y2GaSbO7", "space_group": "Imma", "property": "effective masses", "method": {"name": "r²SCAN without spin–orbit coupling or phonons, as the bare bands' conductivity masses, averaged over each edge's carriers at 300 K", "program": "The DFT code and BoltzTraP2 26.3.1", "known_error": "In our tests against HSE06 with spin–orbit coupling, r²SCAN's mean masses were 8% off for the electrons of 12 semiconductors and 13% off for the holes of nine, which were mostly too light."}, "notes": ["A carrier's mass is the harmonic mean over directions.", "The distance to the next band is the least at one k-point, among the states within 0.1 eV of the edge.", "The remaining notes are on the crystal's structure and ground state.", "The gap in r²SCAN is typically 20 to 30% too narrow, by our tests."], "values": {"electron_mass_mₑ": 0.4, "electron_masses_by_direction_mₑ": {"along a": 0.38, "along c": 0.41, "along b": 0.42}, "electron_density_of_states_mass_mₑ": 0.39, "effective_density_of_conduction_states_at_300_K_per_cm3": 6.2e+18, "conduction_bottom_at": "Γ", "distance_to_the_next_conduction_band_eV": 1.32, "hole_mass_mₑ": 1.6, "hole_masses_by_direction_mₑ": {"along a": 0.85, "along b": 2.1, "along c": 4.5}, "hole_density_of_states_mass_mₑ": 2.1, "effective_density_of_valence_states_at_300_K_per_cm3": 7.6e+19, "valence_top_at": "Γ", "distance_to_the_next_valence_band_eV": 0.2}, "structure": {"cell": {"a": 7.149, "b": 7.274, "c": 10.174}, "sites": [["Y", "4a", 0, 0, 0], ["Y", "4c", 0.25, 0.25, 0.25], ["Ga", "4d", 0.25, 0.25, 0.75], ["Sb", "4b", 0, 0, 0.5], ["O", "4e", 0, 0.25, 0.1263], ["O", "4e", 0, 0.25, 0.4194], ["O", "4e", 0, 0.25, 0.8331], ["O", "16j", 0.2046, 0.0391, 0.6257]], "relaxed_in": "r²SCAN", "starting_structure": "a guess, made by putting other elements into another crystal's structure, and relaxing or resizing it with learned potentials"}, "ground_state": {"method": "r²SCAN", "program": "dft", "energy_above_hull_meV_per_atom": 2, "magnetic_order": "none"}, "run_times": {"this_property": ["r²SCAN single point with band energies, 6 runs (22 atoms, 48 k-points): from 8 s (bands at 38 k-points) to 30 s (bands at 238 k-points) on 16 vCPUs (AMD EPYC), summing to 2.1 min.", "BoltzTraP2, band interpolation and Boltzmann transport (22 atoms, 4 bands, 536 irreducible k-points): 14 s on 4 vCPUs (AMD EPYC).", "Together these used 35 vCPU-minutes."]}}